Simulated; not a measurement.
{"property": "segregation of a dopant, solute or vacancy to a planar fault", "host": "Ir", "host_structure": "fcc", "fault": "top of the slip by 1/6[1 1 -2] on (1 1 1)", "guest": "Rh on a site of Ir", "series": ["Guests on sites of Ir at the top of the slip by 1/6[1 1 -2] on (1 1 1) in fcc Ir"], "definition": "A segregation energy is that of the cell with the guest at a site, less that with it at the reference, 10.0 Å from the fault's middle. A negative one means that the fault binds the guest. The crystal has slipped by 0.58 of the vector, where its energy is highest, so a negative one lowers the barrier to slip.", "method": "r²SCAN, with plane waves and PAW, in a fixed periodic cell of 120 sites, in which the faults lie 22 Å apart and the guest 9.4 Å from its images. The learned potential PET-MAD, which knows no charge, relaxed 15 starts, with the guest or its neighbours pushed off each site. r²SCAN relaxed every atom, from each ideal site, keeping each start's symmetry, with each atomic plane's centre held sideways. The plane waves faded out smoothly about a cutoff of 570 eV, with Gaussian smearing of 0.2 eV, and energies are taken to zero width. It was relaxed on 4×4×1 k-points, and its energy is on 7×7×2. The DFT code's search for lower electronic states ran on each final structure, on the coarser mesh, and included magnetic ones. PBEsol and RPBE repeated the main sites as single points on r²SCAN's structures, at 360 and 360 eV. The structures were scaled by 0.996 for PBEsol and 1.011 for RPBE, which brings the pure host to that functional's own volume. There is no spin–orbit coupling, and no vibration or temperature. Neighbours are listed out to 3.32 Å, or to 1.22 times the nearest one's distance if that is more.", "known_errors": "These segregation energies haven't been checked against measurements. Wider or longer cells, or denser k-meshes, moved the energies of ten substitutional solutes in nonmagnetic elemental metals by 0.005 eV (5%) on average, and at most by 0.02. Larger cells weren't tried in compounds. A search with three times the starts and no symmetry changed one of 13 cases drawn at random, none of them an interstitial, by over 0.01 eV. That was Ni in TiN, by 0.06, which can leave its site in several directions. A metal's expansion is an estimate, corrected by the finer mesh's stress and a guessed stiffness, and can differ by 0.05 Å from its relaxed structure's.", "segregation_energy_on_the_site_nearest_the_fault's_middle_eV": {"r2SCAN": -0.057, "PBEsol": -0.051, "RPBE": -0.052}, "agreement": "The methods agree on the sign. They span 0.006, or 11% of their mean size.", "sites": [{"height_ang": -1.16, "segregation_energy_eV": {"r2SCAN": -0.057, "PBEsol": -0.051, "RPBE": -0.052}, "r2SCAN": {"without_the_guest": {"neighbours_ang": "2 Ir at 2.695, 3 Ir at 2.707, 6 Ir at 2.719, 1 Ir at 3.220", "bader_charge_e": -0.02}, "neighbours_ang": "2 Ir at 2.692, 4 Ir at 2.713, 5 Ir at 2.725, 1 Ir at 3.206", "move_off_the_site_ang": 0.01, "bader_charge_e": 0.12, "segregation_on_the_coarser_mesh_eV": -0.055}}, {"height_ang": -3.37, "segregation_energy_eV": {"r2SCAN": 0.015, "PBEsol": 0.018, "RPBE": 0.017}, "r2SCAN": {"without_the_guest": {"neighbours_ang": "3 Ir at 2.707, 9 Ir at 2.718", "bader_charge_e": 0.02}, "neighbours_ang": "3 Ir at 2.709, 5 Ir at 2.716, 2 Ir at 2.719, 2 Ir at 2.724", "move_off_the_site_ang": 0.01, "bader_charge_e": 0.15, "segregation_on_the_coarser_mesh_eV": 0.014}}, {"height_ang": -5.58, "segregation_energy_eV": {"r2SCAN": 0.005}, "r2SCAN": {"without_the_guest": {"neighbours_ang": "12 Ir at 2.718", "bader_charge_e": 0.0}, "neighbours_ang": "10 Ir at 2.720, 2 Ir at 2.723", "move_off_the_site_ang": 0.0, "bader_charge_e": 0.13, "segregation_on_the_coarser_mesh_eV": 0.005}}, {"height_ang": -7.8, "segregation_energy_eV": {"r2SCAN": 0.001}, "r2SCAN": {"without_the_guest": {"neighbours_ang": "12 Ir at 2.719", "bader_charge_e": 0.0}, "neighbours_ang": "12 Ir at 2.721", "move_off_the_site_ang": 0.0, "bader_charge_e": 0.13, "segregation_on_the_coarser_mesh_eV": -0.001}}, {"height_ang": -10.02, "role": "the reference", "stands_at_eV": 0.0, "r2SCAN": {"without_the_guest": {"neighbours_ang": "12 Ir at 2.719", "bader_charge_e": 0.0}, "neighbours_ang": "12 Ir at 2.720", "move_off_the_site_ang": 0.0, "bader_charge_e": 0.13}}], "change_in_the_fault's_energy_for_each_percent_of_those_sites_mJ_per_m2": {"about": "It's an estimate for dilute guests spread at random, with no segregation. One part sums the energies on the 6 atomic planes of Ir nearest the fault, and is uncertain by about 0.8, from the reference alone. The other is from the fault's own stress, as each per cent changes the lattice by −0.012%, taken as alike along all axes.", "r2SCAN": -1.8, "its_parts": {"from_the_sites": -1.8, "from_the_lattice": 0.0}}, "relaxation_volume_at_the_reference_from_the_cell's_pressure_r2SCAN_ang3": -0.5, "clean_fault_r2SCAN": {"energy_mJ_per_m2": 730, "expansion_along_the_normal_ang": 0.07, "volume_for_each_site_ang3": 14.26}, "perfect_crystal_r2SCAN": {"space_group": "Fm-3m (225)", "unstrained_cell_to_which_the_indices_refer": {"a_ang": 3.845, "b_ang": 3.845, "c_ang": 3.845, "alpha": 90.0, "beta": 90.0, "gamma": 90.0}, "bulk_modulus_at_fixed_shape_and_sites_GPa": 377}, "structures_r2SCAN": {"about": "The atoms are those nearest the guest, in Å from it, with z along the fault's normal.", "cell_ang": [[8.157, -4.709, 0.0], [0.0, 9.419, 0.0], [-0.571, 1.24, 22.269]], "at_a_height_of_-1.16_ang": ["Rh 0.000 0.000 0.000", "Ir -0.578 1.239 2.319", "Ir 0.784 -1.121 2.319", "Ir -0.006 1.566 -2.215", "Ir 1.353 -0.789 -2.215", "Ir 1.352 2.353 -0.010", "Ir 2.714 -0.006 -0.010", "Ir -1.369 2.354 -0.010", "Ir 1.354 -2.363 -0.010", "Ir -1.365 -2.358 -0.012", "Ir -2.725 -0.004 -0.013", "Ir -1.367 -0.790 -2.222", "Ir -1.931 -1.115 2.303", "Ir 2.136 1.233 2.305", "Ir 2.708 1.563 -2.211", "Ir -2.719 1.564 -2.210", "Ir -0.005 -3.138 -2.210", "Ir -3.293 1.236 2.309", "Ir -0.576 -3.471 2.310", "Ir 0.783 3.590 2.311", "Ir 3.500 -1.118 2.311", "Ir -0.577 -0.334 4.514", "Ir -1.936 3.592 2.313", "Ir 2.143 -3.473 2.313", "Ir 1.354 0.781 -4.431", "Ir 4.071 2.350 -0.010", "Ir -1.365 0.782 -4.431", "Ir -0.005 -1.573 -4.431", "Ir 4.073 -0.789 -2.215", "Ir -1.364 3.921 -2.215"], "at_the_reference": ["Rh 0.000 0.000 0.000", "Ir 1.360 2.356 0.000", "Ir 2.720 0.000 0.000", "Ir -1.360 -2.355 0.000", "Ir 0.000 -1.570 2.221", "Ir 1.360 -2.356 0.000", "Ir -2.720 0.000 0.000", "Ir -1.360 2.356 0.000", "Ir 1.361 0.786 2.222", "Ir 1.361 -0.785 -2.222", "Ir -1.360 0.786 2.222", "Ir -1.361 -0.785 -2.222", "Ir 0.000 1.571 -2.221", "Ir 2.715 1.568 -2.216", "Ir -2.715 -1.567 2.216", "Ir 0.000 -3.135 -2.216", "Ir 2.715 -1.567 2.216", "Ir -2.715 1.568 -2.216", "Ir 0.000 3.135 2.216", "Ir 1.359 0.785 -4.439", "Ir 2.719 3.139 2.219", "Ir 4.078 -0.786 -2.219", "Ir -4.078 -2.354 0.000", "Ir -2.719 -3.139 -2.220", "Ir -1.359 3.925 -2.219", "Ir 0.000 -1.569 -4.439", "Ir 0.000 -4.709 0.000", "Ir 1.359 -3.925 2.219", "Ir 2.720 -3.139 -2.219", "Ir -4.078 0.786 2.219"]}, "run_times": ["r²SCAN relaxation of the perfect crystal, in the DFT code (1 atoms): 14 s on 8 vCPUs (AMD EPYC).", "r²SCAN single points of the perfect crystal, in the DFT code (10 atoms): 239 s on 8 vCPUs (AMD EPYC).", "r²SCAN relaxations and single points along a slip, in the DFT code, 2 runs (10 atoms): 245 to 1,993 s each on 16 vCPUs (AMD EPYC).", "a search of a guest's sites and forms on the learned potential PET-MAD (120 atoms): 40 s on 16 vCPUs (Intel Xeon).", "r²SCAN runs of the wide cell without a guest, in the DFT code, 2 runs (120 atoms): 280 to 1,418 s each on 16 vCPUs (AMD EPYC).", "r²SCAN relaxation and single point of a guest at one site, in the DFT code, 5 runs (120 atoms): 1,327 to 4,293 s each on 32 vCPUs (AMD EPYC, Intel Xeon).", "PBEsol search for the perfect crystal's volume, in the DFT code (1 atoms): 5 s on 8 vCPUs (AMD EPYC).", "PBEsol single points on r²SCAN's structures, in the DFT code, 3 runs (120 atoms): 1,189 to 2,066 s each on 16 vCPUs (AMD EPYC 9755, Intel Xeon, Intel Xeon Platinum 8375C).", "RPBE search for the perfect crystal's volume, in the DFT code (1 atoms): 4 s on 8 vCPUs (AMD EPYC).", "RPBE single points on r²SCAN's structures, in the DFT code, 3 runs (120 atoms): 560 to 1,382 s each on 16 vCPUs (AMD EPYC 9755, AMD EPYC 9R45, Intel Xeon 6975P-C)."]}